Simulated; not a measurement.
{"material": "Pmmn CuTe(001) on Fm-3m PbTe(100)", "family": "metals on semiconductors and insulators", "design": {"substrate": "PbTe", "film": "CuTe", "fit": 1}, "method": "One abrupt interface between two stoichiometric slabs in vacuum, at 0 K, with the film strained to the substrate. Indices are on the axes of each space group's standard setting. Each crystal was relaxed beforehand in r²SCAN+rVV10 in VASP. The learned potential PET-MAD ranked its faces and endings, and with D3 chose the arrangement, and but for magnetic metals and some other magnets set the film's thinning and inner displacements and each slab's far face, which DFT holds as they are. r²SCAN+rVV10 in our DFT code (PAW, 480 eV, dipole correction) relaxed up to 6 Å on each side of the interface, and the same atoms of each slab alone, for up to three pairs of endings. The values are those of the pair with the highest work of separation less the cost of its two cuts, which is the potential's less what the bare slabs gain in DFT. Band edges are those of the unstrained bulk crystals in HSE06, plus any spin–orbit shift, lined up by the atoms' potentials in each slab's middle, and followed to the interface along any field there. The spin–orbit shifts of PbTe are HSE06's own, on that build. They're how far the whole zone's edges move, against the mean potential, when the coupling is turned on.", "check_against_measurements": {"summary": "The barriers were compared with published measurements on 249 pairs, whatever face was measured and with a pair's two barriers related by its measured gap, and were 0.45 eV off for electrons and 0.53 for holes (root mean square), with the largest misses on wide gaps. Their differences between two substrates under one metal beat predicting none, though for electrons only narrowly without the gaps of over 5 eV, but those between two metals on one substrate didn't: they were 0.44 eV off against 0.38, though 70% of those measured at 0.2 eV or more had the right sign. The works were compared with those of 62 pairs, mostly from liquid drops on ceramics or glass and then raised by 28% (the median by which the solid metals' calculated surface energies exceed their liquids' measured surface tensions), and were 0.76 J/m² too high on average, most of all on nitrides, SiC and diamond, and their differences were worse than predicting none (1.04 against 0.54 J/m²). The dipole is unchecked. Where two metals' barriers were calculated to differ by 0.65 eV or more, the measured difference was typically a third of that, so a ranking of metals is the calculation's, and may not hold in real contacts. The 25 electron barriers that were calculated at 0.6 eV or less, with 1.5 eV or more for holes, were 0.5 eV too low on average. About a fifth of the library was added after this comparison: most of its magnets, ordered alloys and semimetals, every crystal of over 24 atoms, and those with Pr, Nd or a noble gas. Eleven electron barriers with those metals, seven of them Cr's, were then 0.77 eV off, or 0.43 without Cr on BN, which was 2.2 eV too low. Three more were stopped unfinished.", "properties": {"electron barrier": {"bar": "missed, with an error in a change of substrate of 0.63 eV, against a bar of 0.40 and 1.31 for predicting no change", "least_change_taken_as_resolved": "0.65 eV"}, "hole barrier": {"bar": "missed, with an error in a change of substrate of 0.80 eV, against a bar of 0.40 and 1.71 for predicting no change", "least_change_taken_as_resolved": "0.8 eV"}}, "failed": {"a barrier's change between two metals on one substrate": "an error of 0.44 eV, against a bar of 0.40 and 0.38 for predicting no change", "work of separation": "an error in a change of 1.04 J/m², against a bar of 0.45 and 0.54 for predicting no change"}}, "known_limit": "Against measurements of liquid metals on crystals with a gap, this method's works of separation did worse than predicting no change. They are those of ideal, clean faces, and can be many times the measured ones, above all on diamond, SiC and nitrides. Our DFT code often warns that a k-mesh, which is shifted off Γ, lacks the crystal's symmetry. For 107 bulk crystals with that warning, the HSE06 gaps were within 0.1 eV of VASP's. Its effect on the slabs is untested.", "warnings": ["Nothing tests how far the two crystals would react in time, or whether this interface could be grown. Other faces, endings or oxygen contents can give very different values."], "caution": "Some of these results are doubtful; see the notes after them.", "substrate": {"formula": "PbTe", "space_group": "Fm-3m", "lattice_lengths_A": [6.508, 6.508, 6.508], "face": "(100)", "cells_in_the_ending": 1, "outer_planes_before_relaxing": "PbTe, PbTe at 3.3 Å", "on_the_relaxed_bare_face": "each element's outermost atom lies at a depth of 0.0 Å for Te and 0.2 Å for Pb", "hse06_gap_eV": 0.2, "r2scan_rvv10_gap_without_spin_orbit_coupling_eV": 1.03, "spin_orbit_coupling_included": true, "bare_ionisation_energy_eV": 4.7, "bare_electron_affinity_eV": 4.5}, "film": {"formula": "CuTe", "space_group": "Pmmn", "lattice_lengths_A": [3.195, 3.984, 7.101], "face": "(001)", "cells_in_the_ending": 1, "outer_planes_before_relaxing": "Te, Cu at 1.7 Å, Cu at 2.2 Å", "on_the_relaxed_bare_face": "each element's outermost atom lies at a depth of 0.0 Å for Te and 1.6 Å for Cu", "note": "The lattice lengths are the unstrained crystal's, and the bare levels the strained film's.", "bare_work_function_eV": 4.82}, "fit": "8 cells of CuTe(001) on 5 of PbTe(100), with [100] along [001], in 105.9 Å² and 134 atoms; the film is strained by +2.1% and +1.8% in the plane and −2.5% along its normal", "values": {"electron_barrier_eV": 0.18, "hole_barrier_eV": 0.03, "work_of_separation_J_per_m2": 0.34, "shortest_distance_across_A": 3.77, "interface_dipole_eV": 0.14}, "standard_errors": {"electron_barrier_eV": 0.2, "hole_barrier_eV": 0.2, "interface_dipole_eV": 0.2}, "definitions": {"electron_barrier_eV": "The substrate's conduction edge less the Fermi level.", "hole_barrier_eV": "The Fermi level less the substrate's valence edge.", "work_of_separation_J_per_m2": "The energy to part the interface into two relaxed slabs, with the film still strained.", "shortest_distance_across_A": "The shortest distance between an atom of the substrate and one of the film.", "interface_dipole_eV": "How far joining raises the film's levels against the substrate's, from where a common vacuum level puts them.", "standard_errors": "Rough allowances for tied endings, a field in a slab, charge in r²SCAN's bands or a semimetal's gap on the k-mesh. They aren't statistical, and leave out the method's own error."}, "search": ["the learned potential PET-MAD, with D3's dispersion, relaxed 32 placings, and has a work of separation of 0.41 J/m² for this one", "PbTe ends, before relaxing and in one cell of its face, in PbTe, PbTe at 3.3 Å", "CuTe ends, before relaxing and in one cell of its face, in Te, Cu at 1.7 Å, Cu at 2.2 Å"], "other_endings": [], "bonding": "shortest distance across 3.77 Å (Te–Pb, the film's atom first); contacts within 1.17 times their covalent radii and 0.7 Å of both atoms' shortest: none", "structure": {"cell_A": [[4.602, 4.602, 0.0], [-13.805, 9.203, 0.0], [0.0, 0.0, 48.0]], "symbols": "Pb Te Pb Te Pb Te Pb Te Pb Te Pb Te Pb Te Pb Te Pb Te Pb Te Pb Te Pb Te Pb Te Pb Te Pb Te Pb Te Pb Te Pb Te Pb Te Pb Te Pb Te Pb Te Pb Te Pb Te Pb Te Pb Te Pb Te Pb Te Pb Te Pb Te Pb Te Pb Te Pb Te Pb Te Pb Te Te Cu Cu Te Te Cu Cu Te Te Cu Cu Te Te Cu Cu Te Te Cu Cu Te Te Cu Cu Te Te Cu Cu Te Te Cu Cu Te Te Cu Cu Te Te Cu Cu Te Te Cu Cu Te Te Cu Cu Te Te Cu Cu Te Te Cu Cu Te Te Cu Cu Te Te Cu Cu Te", "substrate_atoms": 70, "positions_from_the_learned_potential_A": [[-9.21, 9.21, 7.46], [-6.91, 11.51, 7.31], [-6.9, 11.5, 10.44], [-9.2, 9.2, 10.54], [-9.2, 9.2, 13.83], [-6.9, 11.5, 13.83], [-6.9, 11.5, 17.08], [-9.2, 9.2, 17.08], [-9.2, 9.2, 20.34], [-6.9, 11.5, 20.34], [-6.91, 11.51, 23.7], [-9.21, 9.19, 23.65], [-9.1, 9.3, 26.86], [-6.91, 11.52, 26.74], [-4.61, 4.61, 7.46], [-2.31, 6.9, 7.31], [-2.3, 6.9, 10.44], [-4.6, 4.6, 10.54], [-4.6, 4.6, 13.83], [-2.3, 6.9, 13.83], [-2.3, 6.9, 17.08], [-4.6, 4.6, 17.08], [-4.6, 4.6, 20.34], [-2.3, 6.9, 20.34], [-2.28, 6.89, 23.73], [-4.61, 4.59, 23.69], [-4.51, 4.71, 26.87], [-2.27, 6.89, 26.79], [-4.61, 9.21, 7.46], [-6.91, 6.9, 7.31], [-6.9, 6.9, 10.44], [-4.6, 9.2, 10.54], [-4.6, 9.2, 13.83], [-6.9, 6.9, 13.83], [-6.9, 6.9, 17.08], [-4.6, 9.2, 17.08], [-4.6, 9.2, 20.34], [-6.9, 6.9, 20.34], [-6.9, 6.91, 23.74], [-4.61, 9.19, 23.71], [-4.51, 9.3, 26.87], [-6.9, 6.92, 26.79], [-0.01, 0.01, 7.46], [2.3, 2.3, 7.31], [-11.5, 11.5, 10.44], [-9.2, 13.8, 10.54], [0.0, 0.0, 13.83], [2.3, 2.3, 13.83], [2.3, 2.3, 17.08], [0.0, 0.0, 17.08], [0.0, 0.0, 20.34], [2.3, 2.3, 20.34], [2.3, 2.3, 23.67], [-9.22, 13.79, 23.62], [-13.7, 9.31, 26.86], [-11.5, 11.51, 26.7], [-0.01, 4.61, 7.46], [-2.31, 2.3, 7.31], [-2.3, 2.3, 10.44], [-0.0, 4.6, 10.54], [-0.0, 4.6, 13.83], [-2.3, 2.3, 13.83], [-2.3, 2.3, 17.08], [-0.0, 4.6, 17.08], [-0.0, 4.6, 20.34], [-2.3, 2.3, 20.34], [-2.29, 2.29, 23.69], [-0.01, 4.59, 23.64], [0.1, 4.71, 26.87], [-2.27, 2.29, 26.72], [0.77, 3.39, 40.69], [-11.59, 11.15, 39.06], [1.94, 4.55, 38.55], [-10.44, 12.3, 36.93], [0.77, 3.38, 33.93], [-11.57, 11.16, 32.33], [1.92, 4.55, 31.82], [-10.43, 12.3, 30.2], [-10.16, 9.72, 40.69], [-8.71, 8.28, 39.06], [-8.99, 10.87, 38.55], [-7.57, 9.43, 36.93], [-10.15, 9.7, 33.93], [-8.73, 8.25, 32.31], [-8.99, 10.86, 31.82], [-7.57, 9.42, 30.18], [-7.28, 6.84, 40.69], [-5.84, 5.4, 39.06], [-6.12, 8.0, 38.55], [-4.69, 6.55, 36.93], [-7.28, 6.83, 33.94], [-5.85, 5.39, 32.3], [-6.14, 7.98, 31.81], [-4.7, 6.53, 30.17], [-4.4, 3.96, 40.69], [-2.96, 2.53, 39.06], [-3.24, 5.12, 38.55], [-1.82, 3.68, 36.93], [-4.42, 3.95, 33.92], [-2.94, 2.55, 32.32], [-3.25, 5.12, 31.82], [-1.82, 3.68, 30.18], [-1.53, 1.09, 40.69], [-9.29, 13.46, 39.06], [-0.36, 2.25, 38.55], [-12.74, 10.0, 36.93], [-1.53, 1.08, 33.93], [-9.3, 13.44, 32.31], [-0.38, 2.23, 31.81], [-12.75, 9.99, 30.19], [-7.85, 12.02, 40.69], [-6.41, 10.58, 39.06], [-11.29, 8.57, 38.55], [-9.87, 7.13, 36.93], [-7.85, 12.01, 33.93], [-6.39, 10.6, 32.31], [-11.3, 8.55, 31.81], [-9.85, 7.11, 30.17], [-4.98, 9.14, 40.69], [-3.54, 7.7, 39.06], [-8.42, 5.7, 38.55], [-2.39, 8.85, 36.93], [-4.99, 9.13, 33.92], [-3.54, 7.7, 32.31], [-8.41, 5.69, 31.82], [-2.41, 8.85, 30.17], [-2.1, 6.26, 40.69], [-0.66, 4.83, 39.06], [-0.94, 7.42, 38.55], [0.49, 5.98, 36.93], [-2.11, 6.26, 33.94], [-0.68, 4.8, 32.31], [-0.98, 7.39, 31.81], [0.48, 5.96, 30.19]], "relaxed_positions_A": [[-9.21, 9.21, 7.46], [-6.91, 11.51, 7.31], [-6.9, 11.5, 10.44], [-9.2, 9.2, 10.54], [-9.2, 9.2, 13.83], [-6.9, 11.5, 13.83], [-6.9, 11.5, 17.08], [-9.2, 9.2, 17.08], [-9.2, 9.2, 20.34], [-6.9, 11.5, 20.34], [-6.92, 11.49, 23.67], [-9.23, 9.17, 23.64], [-9.18, 9.22, 26.74], [-6.95, 11.48, 26.77], [-4.61, 4.61, 7.46], [-2.31, 6.9, 7.31], [-2.3, 6.9, 10.44], [-4.6, 4.6, 10.54], [-4.6, 4.6, 13.83], [-2.3, 6.9, 13.83], [-2.3, 6.9, 17.08], [-4.6, 4.6, 17.08], [-4.6, 4.6, 20.34], [-2.3, 6.9, 20.34], [-2.31, 6.88, 23.7], [-4.62, 4.58, 23.67], [-4.57, 4.62, 26.76], [-2.32, 6.85, 26.81], [-4.61, 9.21, 7.46], [-6.91, 6.9, 7.31], [-6.9, 6.9, 10.44], [-4.6, 9.2, 10.54], [-4.6, 9.2, 13.83], [-6.9, 6.9, 13.83], [-6.9, 6.9, 17.08], [-4.6, 9.2, 17.08], [-4.6, 9.2, 20.34], [-6.9, 6.9, 20.34], [-6.91, 6.89, 23.72], [-4.62, 9.18, 23.68], [-4.57, 9.22, 26.77], [-6.94, 6.88, 26.83], [-0.01, 0.01, 7.46], [2.3, 2.3, 7.31], [-11.5, 11.5, 10.44], [-9.2, 13.8, 10.54], [0.0, 0.0, 13.83], [2.3, 2.3, 13.83], [2.3, 2.3, 17.08], [0.0, 0.0, 17.08], [0.0, 0.0, 20.34], [2.3, 2.3, 20.34], [2.28, 2.28, 23.64], [-9.23, 13.77, 23.6], [-13.78, 9.22, 26.7], [-11.55, 11.46, 26.72], [-0.01, 4.61, 7.46], [-2.31, 2.3, 7.31], [-2.3, 2.3, 10.44], [-0.0, 4.6, 10.54], [0.0, 4.6, 13.83], [-2.3, 2.3, 13.83], [-2.3, 2.3, 17.08], [0.0, 4.6, 17.08], [0.0, 4.6, 20.34], [-2.3, 2.3, 20.34], [-2.31, 2.28, 23.65], [-0.03, 4.57, 23.62], [0.03, 4.61, 26.72], [-2.32, 2.24, 26.74], [0.8, 3.41, 40.83], [-11.57, 11.17, 39.2], [1.96, 4.57, 38.7], [-10.42, 12.32, 37.08], [0.8, 3.41, 33.95], [-11.55, 11.19, 32.34], [1.94, 4.57, 31.83], [-10.39, 12.34, 30.22], [-10.13, 9.74, 40.83], [-8.69, 8.3, 39.2], [-8.97, 10.89, 38.7], [-7.55, 9.45, 37.08], [-10.13, 9.74, 33.95], [-8.69, 8.29, 32.34], [-8.98, 10.88, 31.84], [-7.54, 9.44, 30.22], [-7.26, 6.86, 40.83], [-5.81, 5.42, 39.2], [-6.09, 8.02, 38.7], [-4.67, 6.57, 37.08], [-7.25, 6.86, 33.96], [-5.82, 5.43, 32.34], [-6.09, 8.02, 31.84], [-4.66, 6.57, 30.21], [-4.38, 3.98, 40.83], [-2.94, 2.55, 39.2], [-3.22, 5.14, 38.7], [-1.79, 3.7, 37.08], [-4.38, 3.98, 33.96], [-2.93, 2.56, 32.34], [-3.24, 5.14, 31.85], [-1.79, 3.73, 30.22], [-1.51, 1.11, 40.83], [-9.27, 13.48, 39.2], [-0.34, 2.27, 38.7], [-12.72, 10.02, 37.08], [-1.5, 1.11, 33.95], [-9.27, 13.47, 32.35], [-0.35, 2.27, 31.83], [-12.72, 10.02, 30.23], [-7.83, 12.04, 40.83], [-6.39, 10.6, 39.2], [-11.27, 8.59, 38.7], [-9.85, 7.15, 37.08], [-7.82, 12.04, 33.95], [-6.38, 10.61, 32.34], [-11.27, 8.59, 31.83], [-9.81, 7.14, 30.22], [-4.96, 9.16, 40.83], [-3.51, 7.72, 39.2], [-8.39, 5.72, 38.7], [-2.37, 8.87, 37.08], [-4.96, 9.16, 33.96], [-3.51, 7.73, 32.34], [-8.41, 5.7, 31.85], [-2.37, 8.89, 30.22], [-2.08, 6.28, 40.83], [-0.64, 4.85, 39.2], [-0.92, 7.44, 38.7], [0.51, 6.0, 37.08], [-2.08, 6.29, 33.96], [-0.65, 4.85, 32.35], [-0.93, 7.45, 31.84], [0.5, 6.0, 30.22]], "largest_force_eV_per_A": 0.011}, "notes_on_the_results": {"warnings": ["Spin–orbit coupling may close or invert PbTe's gap, so its edges may be out by a few tenths of an eV.", "The Fermi level has reached r²SCAN's own valence band, whose carriers hold it back, so the barriers are less sure. The edges are read just behind the relaxed atoms.", "The comparison with measurements had no search of the whole zone, and took every spin–orbit shift from r²SCAN, so it doesn't test how the edges of PbTe are found here."]}, "run_times": ["structure search with the learned potential PET-MAD and D3 (134 atoms): 126 s on 16 vCPUs (AMD EPYC).", "r²SCAN+rVV10 potentials and edges of a bulk crystal in our DFT code (2 atoms): 8 s on 16 vCPUs (Intel Xeon).", "HSE06 band edges of a bulk crystal in our DFT code (2 atoms): 7 s on 16 vCPUs (AMD EPYC).", "r²SCAN+rVV10 relaxation of a slab in our DFT code, 3 runs (64 to 134 atoms): 52 to 944 s each on 16 vCPUs (AMD EPYC).", "r²SCAN+rVV10 single point of a slab in our DFT code, 3 runs (64 to 134 atoms): 57 to 1,041 s each on 16 vCPUs (AMD EPYC, Intel Xeon).", "HSE06 band edges of PbTe, at listed points and over the zone, in our DFT code (2 atoms): 8 s on 16 vCPUs (AMD EPYC).", "HSE06 band edges of PbTe over the zone, without and with spin–orbit coupling, each started from r²SCAN, in our DFT code (2 atoms): 23 s on 16 vCPUs (Intel Xeon)."]}